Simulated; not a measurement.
{"formula": "TiNi4As2", "space_group": "P4_2/mnm", "property": "magnetic ordering temperature, exchange couplings and magnons", "method": {"name": "r²SCAN linear response, with a classical Monte Carlo", "program": "The DFT code and UppASD 6.0.2"}, "notes": ["The spins are turned slightly, with all the electrons free to relax, and the energy is mapped on E = −Σ J e·e over pairs of unit vectors, so a positive J favours parallel spins.", "The Curie–Weiss temperature is much rougher than an ordering temperature, and can have the wrong sign where couplings compete.", "A coupling's neighbours are the number of such pairs that an atom of its first site has, on average."], "caution": "Some of these results are doubtful; see the notes after them.", "values": {"curie_temperature_K": 36, "mean_field_temperature_K": 41, "curie_weiss_temperature_K": 41, "model_keeps_the_order": true, "magnon_bandwidth_meV": 36, "mean_spins_with_what_they_induce_μB": {"Ti": 0.78}, "chief_couplings": [{"pair": "Ti–Ti", "distance_Å": 3.7, "neighbours": 2, "J_meV": 1.04}, {"pair": "Ti–Ti", "distance_Å": 5.23, "neighbours": 8, "J_meV": 0.53}, {"pair": "Ti–Ti", "distance_Å": 7.4, "neighbours": 2, "J_meV": 0.27}, {"pair": "Ti–Ti", "distance_Å": 7.4, "neighbours": 8, "J_meV": 0.15}, {"pair": "Ti–Ti", "distance_Å": 9.78, "neighbours": 2, "J_meV": 0.31}, {"pair": "Ti–Ti", "distance_Å": 9.78, "neighbours": 2, "J_meV": 0.08}, {"pair": "Ti–Ti", "distance_Å": 10.14, "neighbours": 8, "J_meV": -0.17}, {"pair": "Ti–Ti", "distance_Å": 10.47, "neighbours": 8, "J_meV": 0.13}, {"pair": "Ti–Ti", "distance_Å": 10.47, "neighbours": 8, "J_meV": -0.1}, {"pair": "Ti–Ti", "distance_Å": 12.27, "neighbours": 4, "J_meV": 0.11}, {"pair": "Ti–Ti", "distance_Å": 12.27, "neighbours": 20, "J_meV": 0.05}]}, "structure": {"cell": {"a": 6.916, "c": 3.705}, "sites": [["Ti", "2a", 0, 0, 0], ["Ni", "8i", 0.1558, 0.5907, 0], ["As", "4f", 0.2834, 0.2834, 0]], "relaxed_in": "r²SCAN", "starting_structure": "a guess, made by putting other elements into another crystal's structure, and relaxing or resizing it with learned potentials"}, "ground_state": {"method": "r²SCAN", "program": "dft", "energy_above_hull_meV_per_atom": 42, "magnetic_order": "ferromagnetic"}, "notes_on_the_results": {"notes": ["In this calculation it is a metal.", "All of one atom's couplings add up to: Ti +10.7 meV. The model fades them out between 12 and 24 Å, and each sum is of the faded ones, though the chief couplings are given whole.", "In the model this order is stable against every small turn, so no spiral, canting or other order lies lower. But the DFT code, with all the couplings that its k-mesh gives and none faded out, warned that the order is unstable. So it is doubtful that the order holds, though the model keeps it.", "Moments this small change their size as they turn, which the model leaves out, so the temperatures may be wrong by a factor of two or more.", "The magnons are from linear spin-wave theory without anisotropy, and the stiffness D of ħω = Dq² is 169 meV Å², the geometric mean of three principal values that run from 29 to 410. That is an exchange stiffness A of 0.59 pJ/m. But the long waves depend too much on distant couplings for that to be given as a value. The higher magnons would be broadened by the electrons' spin flips. The model holds these small moments at a fixed size, so its magnons may be far off.", "The response is on a k-mesh of 500 points, with a smearing of 0.1 eV.", "A metal's distant couplings converge slowly. In our test on 142 metals of up to 16 atoms, by the force theorem, a k-mesh 1.5 times as fine, with the couplings faded out by 36 Å, changed the mean-field temperature by a median 1%. It changed those stiffnesses and magnon speeds that we would give as values by a median 3%, and one in ten by over 14%, and it reversed the order's stability against small turns in 9 of the metals.", "The remaining notes are on the crystal's structure and ground state.", "DFT often gives a metal weak moments that the real one lacks, so this one's may not be real."]}, "run_times": {"this_property": ["r²SCAN single point (14 atoms, 80 k-points, spin-polarised, light settings): 10 s on 4 vCPUs (AMD EPYC).", "r²SCAN single point with exchange couplings (14 atoms, 500 k-points, spin-polarised): 20 min on 8 vCPUs (Intel Xeon).", "UppASD, classical Heisenberg Monte Carlo temperature scan with the model's ground state and spin waves (2 spins and 632 couplings per cell, supercells of some thousands of spins): 3.9 min on 2 vCPUs (Intel Xeon).", "Together these used 2.8 vCPU-hours."]}}